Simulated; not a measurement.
{"material": "amorphous Si₅₈Y₃₁Al₁₁ oxide", "family": "silicate, aluminate and oxynitride glasses", "design": {"Al": 11, "Mg": 0, "Sr": 0, "La": 0, "Y": 31, "Sc": 0, "Ta": 0, "Ti": 0, "nitrogen": 0}, "nominal_atomic_percent": {"Si": 20.79, "Y": 11.11, "Al": 3.94, "O": 64.16}, "method": "One small cell of this glass, which a learned potential quenched from the melt. r²SCAN in the DFT code relaxed the atoms without spin, in a cell whose volume the potential had set, and HSE06 was run on the result. A gap lies between a cell's highest filled and lowest empty levels at Γ, so tail and defect states count. The formation energy is from the elements' crystals and O₂ and N₂ molecules, with no correction. The quench is many orders of magnitude faster than any real melt's, and the glass has no hydrogen or pores, so a deposited film may be denser or lighter. This composition may crystallise or unmix when it is really melted.", "check_against_measurements": "None of these values has been checked against measurements.", "atoms_in_the_cell": {"Al": 3, "O": 50, "Si": 16, "Y": 9}, "shows_crystalline_order": false, "formation_energy_ev_per_atom": -3.211, "r2scan_gap_ev": 4.566, "hse06_gap_ev": 5.645, "relaxation": {"converged": true, "steps": 7, "energy_change_ev": -0.096, "largest_force_left_ev_per_angstrom": 0.036}, "structure_from_the_learned_potential": {"cubic_cell_side_angstrom": 10.276, "positions_angstrom": {"Al": [[8.899, 5.008, 0.665], [9.704, 0.059, 9.172], [3.056, 3.446, 1.97]], "O": [[7.706, 7.224, 4.099], [5.819, 7.956, 5.812], [0.68, 0.813, 10.16], [9.773, 3.817, 1.618], [0.181, 6.147, 0.506], [6.478, 5.388, 7.381], [5.857, 2.678, 5.156], [3.122, 10.079, 10.198], [0.146, 8.676, 5.4], [5.982, 1.857, 10.261], [2.425, 10.258, 2.859], [2.155, 7.68, 1.535], [10.196, 0.149, 3.123], [10.276, 7.07, 3.419], [5.271, 7.777, 3.254], [6.122, 9.937, 1.278], [6.176, 2.497, 2.607], [1.812, 9.092, 7.333], [10.116, 8.7, 9.658], [8.186, 0.433, 9.976], [0.993, 3.62, 6.478], [4.669, 7.14, 0.427], [5.999, 9.757, 8.821], [4.689, 3.969, 1.283], [8.741, 2.289, 3.509], [2.308, 5.021, 1.865], [10.066, 4.432, 4.232], [5.419, 4.946, 3.802], [9.742, 0.015, 7.372], [8.73, 8.692, 2.074], [7.141, 4.207, 0.718], [4.002, 4.619, 6.526], [3.699, 2.964, 3.605], [4.592, 5.063, 9.072], [1.374, 0.723, 5.365], [8.807, 4.711, 6.578], [1.158, 2.435, 3.252], [8.734, 5.341, 9.125], [8.133, 6.189, 1.821], [2.562, 1.542, 8.371], [2.42, 7.289, 4.634], [2.362, 6.282, 9.653], [4.067, 7.477, 8.03], [5.491, 2.922, 7.726], [4.472, 0.889, 6.473], [7.015, 9.722, 4.414], [0.521, 6.198, 6.024], [7.174, 1.043, 6.814], [2.66, 2.319, 0.737], [8.44, 7.249, 7.508]], "Si": [[0.724, 9.816, 6.41], [5.286, 3.301, 3.795], [8.053, 5.659, 7.665], [8.752, 7.29, 2.843], [6.434, 8.236, 4.323], [6.037, 3.07, 1.034], [10.235, 4.629, 5.814], [1.28, 0.83, 3.649], [3.978, 6.556, 9.334], [6.56, 0.308, 10.115], [2.266, 1.216, 9.948], [9.94, 3.245, 3.099], [5.159, 4.489, 7.681], [5.834, 1.819, 6.536], [0.837, 7.305, 4.825], [1.742, 6.201, 0.962]], "Y": [[7.937, 0.494, 2.774], [7.374, 9.242, 6.973], [3.811, 9.696, 8.051], [2.788, 2.545, 6.417], [0.568, 9.166, 1.439], [5.873, 5.896, 1.819], [4.253, 6.45, 5.3], [4.016, 9.061, 1.739], [0.24, 6.993, 8.581]]}}, "structure_relaxed_by_dft": {"cubic_cell_side_angstrom": 10.276, "positions_angstrom": {"Al": [[8.899, 5.0, 0.7], [9.742, 0.051, 9.146], [3.071, 3.45, 1.969]], "O": [[7.71, 7.252, 4.121], [5.828, 7.959, 5.818], [0.693, 0.809, 10.151], [9.792, 3.811, 1.618], [0.193, 6.17, 0.556], [6.479, 5.37, 7.405], [5.848, 2.703, 5.17], [3.14, 10.089, 10.184], [0.135, 8.69, 5.372], [6.063, 1.859, 10.253], [2.399, 10.273, 2.838], [2.172, 7.683, 1.562], [10.168, 0.154, 3.107], [0.005, 7.076, 3.412], [5.267, 7.776, 3.256], [6.119, 9.933, 1.246], [6.168, 2.475, 2.596], [1.823, 9.145, 7.306], [10.147, 8.693, 9.635], [8.204, 0.369, 9.93], [1.023, 3.663, 6.451], [4.667, 7.157, 0.392], [5.996, 9.775, 8.783], [4.705, 3.971, 1.266], [8.723, 2.296, 3.515], [2.335, 5.03, 1.881], [10.016, 4.445, 4.233], [5.424, 4.946, 3.798], [9.729, 10.269, 7.347], [8.714, 8.684, 2.069], [7.142, 4.219, 0.751], [4.013, 4.626, 6.53], [3.713, 2.969, 3.598], [4.58, 5.049, 9.075], [1.365, 0.734, 5.346], [8.82, 4.674, 6.639], [1.136, 2.44, 3.268], [8.736, 5.355, 9.162], [8.136, 6.171, 1.861], [2.579, 1.558, 8.376], [2.411, 7.287, 4.663], [2.36, 6.277, 9.67], [4.042, 7.443, 7.99], [5.465, 2.89, 7.728], [4.477, 0.878, 6.454], [6.977, 9.739, 4.409], [0.479, 6.208, 6.017], [7.183, 1.056, 6.789], [2.661, 2.318, 0.745], [8.438, 7.228, 7.518]], "Si": [[0.721, 9.823, 6.379], [5.298, 3.299, 3.791], [8.051, 5.647, 7.689], [8.745, 7.294, 2.863], [6.422, 8.24, 4.327], [6.046, 3.066, 1.034], [10.216, 4.638, 5.817], [1.25, 0.836, 3.629], [3.968, 6.546, 9.315], [6.583, 0.289, 10.088], [2.27, 1.226, 9.949], [9.923, 3.248, 3.11], [5.161, 4.466, 7.689], [5.829, 1.805, 6.522], [0.823, 7.305, 4.829], [1.766, 6.208, 0.985]], "Y": [[7.925, 0.505, 2.778], [7.41, 9.266, 6.979], [3.808, 9.702, 8.04], [2.786, 2.551, 6.428], [0.553, 9.146, 1.448], [5.872, 5.887, 1.818], [4.249, 6.453, 5.326], [4.019, 9.069, 1.718], [0.214, 6.933, 8.648]]}}, "run_times": ["a learned potential's quench at 7 K/ps in LAMMPS, 4 melts to a run, 4 runs (399 atoms): 3,624 to 4,069 s each on 4 vCPUs (AMD EPYC).", "a learned potential's quench of 6 small cells in LAMMPS (81 atoms): 342 s on 4 vCPUs (AMD EPYC).", "r²SCAN relaxation, 6 runs (78 to 81 atoms): 40 to 54 s each on 16 vCPUs (Intel Xeon).", "r²SCAN single point, 6 runs (78 to 81 atoms): 8 to 14 s each on 16 vCPUs (Intel Xeon).", "HSE06 single point, 6 runs (78 to 81 atoms): 18 to 33 s each on 16 vCPUs (Intel Xeon)."]}